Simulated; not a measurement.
{"reaction": "Rh(cod)Cp + PH3 → Rh(PH2)(cod) + CpH", "what": "Protolysis in the gas: the PH2 of PH3 takes the place of Cp on Rh, and that leaves with its H.", "abbreviations": {"cod": "1,5-cyclooctadiene, C8H12", "CpH": "cyclopentadiene, C5H6", "Cp": "cyclopentadienyl, C5H5"}, "about": "One reaction of two uncharged molecules in the gas. The first is a precursor for atomic layer or chemical vapour deposition, a fragment of one or the product of its earlier exchanges, and the other a co-reactant, etchant, by-product or radical that it may meet. Such reactions run where doses overlap, and are only analogues of those on a surface. The reaction was listed by rule, so the same pair may react faster in another way, and its molecules may never have been made. Each is taken as a monomer, though some, such as BH3 and many of Al's, dimerise. Formulas show which atoms are joined, and no multiple bonds.", "method": {"program": "PySCF 2.15.1, in Gaussian basis sets with density fitting. Elements beyond Kr have scalar-relativistic core potentials, and lighter ones no relativity.", "search": "The learned potential OrbMol-v2 searched each molecule's shapes, conformers and spins. It sought the path from random guesses with the bonds half made, and by drawing the free molecules together, and followed each saddle down on both sides. Isomers of one complex are taken to interconvert freely.", "structures": "The lowest few forms of each molecule and the lowest path's saddles were relaxed in ωB97X-D3(BJ), in def2-TZVP with def2-SVP on C and H. So were that path's intermediates, and the reactants' complex and the deepest one where the potential binds them by over 34 kJ/mol, in one whole spin. That functional also gave the harmonic vibrations (by finite differences), the dipoles, the Mayer bond orders and the Hirshfeld charges, whose free atoms are spherical, spin-restricted Hartree–Fock ones.", "energies": "Single points on those structures in def2-TZVPD, with no counterpoise correction. ωB97M-V is the main method, and each molecule has the spin that is lowest in it. Open shells are unrestricted, and so is a singlet saddle, pair's complex or molecule with a partly filled d shell, where ωB97X-D3(BJ) finds that lower. Those states were tested for stability only in that functional, from which the others start. The d⁰ molecules of Cr, Ru and Os were tested too, unless a doubt says otherwise, but are taken as open shells only where all four functionals prefer that by 8 kJ/mol or more, since exact exchange favours it. Other singlet molecules are restricted and untested. r²SCAN has no exact exchange, and usually puts barriers too low. Spin–orbit coupling is left out, but for the levels of free O, OH and halogen atoms, which are from separate first-order PBE0 runs in our DFT code.", "thermal_terms": "Ideal gases at 1 bar, of rigid rotors with unscaled harmonic vibrations, each in one conformer. The entropy of modes under about 100 cm⁻¹ is damped by Grimme's formula. All the methods share these terms.", "rates": "Transition-state theory from the free reactants over each saddle, with Eckart's tunnelling. That is in series with their meeting, as hard spheres 5 Å across, and with the products' parting, by detailed balance with such a meeting (or for a single product, with its falling apart at kT/h). They're forward rates, in the limit of high pressure, with any complex in a steady state. An error of 10 kJ/mol changes one eightfold at 300 °C. The shared entropies' error can be tenfold too, and isn't in the spread."}, "known_errors": ["Against measurements on small molecules, ωB97M-V missed three of our five marks. Its reaction enthalpies are off by 7 kJ/mol on average (8%) in 27 cases with no transition metal, which passed, and by 20 (24%) in 14 with one, which missed. Its 16 rates of abstraction are off threefold on average, which passed. Its 12 other rates are off twentyfold, and their changes between like cases by 106%, which missed. The worst are its only two of transition metals: Ti(NMe2)4 with NH3 is ten million times too slow, for no known reason, and Fe(CO)4 with H2, which changes spin, 20,000 times too fast. Its 20 activation energies are off by 7 kJ/mol (42%), which missed. In that order CCSD(T), which lacks that Ti case, is off by 6%, 16%, elevenfold, eightfold and 21%. Four more cases have no calculated rate. Nearly all the rates are of silanes and germanes, and none is of Mo, W, Ru, Rh or Ir, nor of an exchange between centres, a silylation, an addition to an oxo or a transfer of O.", "In 47 random cases with a rate, most of them small, a separate search from other random starts gave one over ten times higher in 1 (2%), by 300,000 times, and over ten times lower in 2.", "DFT refines only the potential's lowest saddle for a stage, unless that fails. "], "molecules": {"Rh(cod)Cp": {"spin": "singlet", "reacting_bonds": ["Rh–C 2.22 Å, order 0.43; summed over that group's 5 donor atoms, 1.81"], "charges_e": ["Rh +0.35"], "dipole_D": 0.19, "symmetry_number": 1}, "PH3": {"spin": "singlet", "reacting_bonds": ["H–P 1.42 Å, order 0.98"], "dipole_D": 0.72, "symmetry_number": 3}, "Rh(PH2)(cod)": {"spin": "singlet", "reacting_bonds": ["Rh–P 2.28 Å, order 1.05"], "charges_e": ["Rh +0.28"], "dipole_D": 3.78, "symmetry_number": 1}, "CpH": {"spin": "singlet", "reacting_bonds": ["H–C 1.11 Å, order 0.92"], "dipole_D": 0.49, "symmetry_number": 2}}, "reaction_enthalpy_at_298_K_kJ_mol": {"ωB97M-V": 156.4, "PW6B95-D3(BJ)": 146.5, "PBE0-D3(BJ)": 140.7, "r²SCAN-D4": 140.1, "range": "16.3 kJ/mol, 11% of their mean size", "signs": "agree"}, "of_which_zero_point_kJ_mol": 3.6, "reaction_entropy_at_298_K_J_mol_K": 36.2, "ωB97M-V_reaction_free_energy_at_1_bar_kJ_mol": {"100 °C": 142.6, "200 °C": 138.5, "300 °C": 134.3, "400 °C": 130.1}, "paths": [{"whole_spin": "singlet", "tries": 192, "path": "The lowest found. A lower one may exist.", "stages": [{"saddle_between": "the reactants' complex and the products' complex, by descents on the potential, whose saddle is like this one", "imaginary_mode_cm-1": "1154i", "enthalpy_over_the_free_reactants_at_298_K_kJ_mol": {"ωB97M-V": 125.6, "PW6B95-D3(BJ)": 111.8, "PBE0-D3(BJ)": 90.0, "r²SCAN-D4": 82.7, "range": "42.9 kJ/mol, 42% of their mean size", "signs": "agree"}, "of_which_zero_point_kJ_mol": -0.9, "entropy_at_298_K_J_mol_K": -160.3, "parting": ["Rh–C 2.29 Å, order 0.40; summed over that group's 5 donor atoms, 0.67", "H–P 1.71 Å, order 0.46"], "forming": ["Rh–P 2.28 Å, order 0.83", "H–C 1.36 Å, order 0.46"], "other_bonds_between_the_two": ["C–P 3.03 Å, order 0.12"], "charge_on_the_first_reactants_atoms_e": 0.01, "structure_Å": "Rh 0.00 0.00 0.00; C 0.80 -0.62 1.98; H 1.81 -0.99 1.77; C 0.60 0.75 1.97; H 1.46 1.39 1.76; C -0.58 1.48 2.57; H -0.45 1.57 3.67; H -0.57 2.51 2.17; C -1.93 0.84 2.23; H -2.72 1.61 2.27; H -2.21 0.09 2.99; C -1.94 0.20 0.85; H -2.61 0.67 0.13; C -1.62 -1.16 0.62; H -2.08 -1.63 -0.26; C -1.19 -2.16 1.67; H -2.07 -2.55 2.22; H -0.76 -3.03 1.14; C -0.14 -1.61 2.65; H 0.45 -2.44 3.06; H -0.63 -1.13 3.51; C 1.91 0.42 -2.93; H 2.07 0.90 -3.90; C 2.27 -0.95 -2.61; H 2.32 -1.77 -3.33; C 2.36 -1.08 -1.25; H 2.56 -2.00 -0.69; C 2.19 0.24 -0.64; H 2.60 0.53 0.32; C 1.95 1.15 -1.69; H 1.88 2.24 -1.59; P -0.87 0.11 -2.10; H -2.14 -0.50 -2.27; H 0.58 0.14 -3.02; H -1.30 1.44 -2.35"}], "lowest_complexes_found": [{"what": "the products' complex", "enthalpy_over_the_free_reactants_at_298_K_kJ_mol": {"ωB97M-V": 58.2, "PW6B95-D3(BJ)": 57.0, "PBE0-D3(BJ)": 46.5, "r²SCAN-D4": 48.2, "range": "11.7 kJ/mol, 22% of their mean size", "signs": "agree"}, "entropy_at_298_K_J_mol_K": -175.9, "parting": ["Rh–C 2.14 Å, order 0.69; summed over that group's 5 donor atoms, 2.32", "H–P 2.52 Å, order 0.00"], "forming": ["Rh–P 2.42 Å, order 0.85", "H–C 1.10 Å, order 0.95"], "charge_on_the_first_reactants_atoms_e": 0.2}]}], "rates": {"°C": [100, 200, 300, 400], "log10_rate_constant_cm3_per_molecule_and_s": {"ωB97M-V": [-32.4, -28.5, -25.9, -24.1], "PW6B95-D3(BJ)": [-30.5, -27.0, -24.6, -23.0], "PBE0-D3(BJ)": [-27.7, -24.6, -22.7, -21.3], "r²SCAN-D4": [-27.3, -23.8, -22.0, -20.7], "range": [5.1, 4.7, 3.9, 3.4]}, "ωB97M-V_log10_chance_per_collision": [-23.0, -19.1, -16.6, -14.8], "ωB97M-V_limited_at_300_°C_by": "a saddle", "ωB97M-V_tunnelling_factor_at_the_highest_saddle": [1.0, 1.0, 1.0, 1.0]}, "run_times": ["search over shapes, conformers and spins, with the learned potential OrbMol-v2 (31 atoms): 213 s on 16 vCPUs (AMD EPYC).", "ωB97X-D3(BJ) relaxations and vibrations, and single points in four functionals, in PySCF, 2 runs (24 to 31 atoms): 2,997 to 6,884 s each on 16 vCPUs (AMD EPYC).", "search over shapes, conformers and spins, with the learned potential OrbMol-v2, 3 runs (4 to 24 atoms): 14 to 143 s each on 4 vCPUs (AMD EPYC, Intel Xeon).", "ωB97X-D3(BJ) relaxations and vibrations, and single points in four functionals, in PySCF, 2 runs (4 to 11 atoms): 21 to 154 s each on 4 vCPUs (AMD EPYC).", "search for a reaction's path, with the learned potential OrbMol-v2, 2 runs (35 atoms): 3,206 to 3,445 s each on 16 vCPUs (AMD EPYC).", "ωB97X-D3(BJ) saddle search and vibrations, and single points in four functionals, in PySCF (35 atoms): 8,668 s on 16 vCPUs (Intel Xeon).", "ωB97X-D3(BJ) relaxation of a complex, its vibrations, and single points in four functionals, in PySCF (35 atoms): 7,114 s on 16 vCPUs (AMD EPYC)."]}